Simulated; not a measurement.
{"series": "Core-level shifts of the host's atoms around a guest on a site of O next to an interstitial H in α-Al₂O₃", "what_changes": "the guest and the charge, and with them at times the shape or the kind of site", "about": "These values are gathered from the members' own records, and the series may have further members that aren't given here. A pair of members is compared in the methods that have both. The methods disagree on it if two put it in opposite orders, each by more than any stated margin, and it's otherwise too close to tell if one is within that margin. Signs are counted likewise. A percentage is null where the mean size is within the margin. Agreement between methods doesn't show that they're right.", "quantities": [{"quantity": "the Al 2p shift of the defect's own Al, or else of the one whose bonds it changes most, or if our count of bonds finds none, of the one within 5.5 Å that has the largest initial-state shift, against its own site in the perfect crystal (or, if it's on none, the mean of the sites), in eV", "methods_and_checks": ["Each is a ΔSCF shift in VASP, with a whole core hole, on r²SCAN's structure in a cell of 190 sites, and is positive for a higher binding energy. A small v is a vacancy. This method missed its lab check: r²SCAN's shifts of hosts' atoms were a mean 56% off those measured for the same bonds at surfaces, at interfaces and in films, mostly too large at charged defects and too small at neutral ones, and its shifts of guests were 89% off. That of Si–H in silicon had the wrong sign, and no metal's line was checked. In our tests on a few gas molecules, the frozen core of this PAW file for Al put two Al 2p shifts a mean 0.15 eV (12%) off all-electron ΔSCF's in PySCF."], "members": [{"member": "C_O–H_i(+1)", "note": "The Al is on or near a site of its own, 1.9 Å from the nearest part of the defect, and has 5 O at 1.83 to 2.01 Å, 1 H at 1.89 Å and 1 C at 2.10 Å.", "r²SCAN": 0.12, "HSE06": 0.14, "PBEsol": 0.11}, {"member": "C_O–H_i(+3)", "note": "The Al is on or near a site of its own, 1.8 Å from the nearest part of the defect, and has 5 O at 1.79 to 1.92 Å and 1 H at 1.82 Å.", "r²SCAN": 1.48, "HSE06": 1.49, "PBEsol": 1.42}, {"member": "C_O–H_i(-1)", "note": "The Al is on or near a site of its own, 1.9 Å from the nearest part of the defect, and has 5 O at 1.87 to 2.09 Å and 1 C at 1.88 Å.", "r²SCAN": -1.58, "HSE06": -1.57, "PBEsol": -1.5}, {"member": "Cl_O–H_i(+2)", "note": "The Al is on or near a site of its own, 2.1 Å from the nearest part of the defect, and has 5 O at 1.81 to 2.02 Å and 1 Cl at 2.13 Å.", "r²SCAN": 0.65, "HSE06": 0.65, "PBEsol": 0.64}, {"member": "Cl_O–H_i(0)", "note": "The Al is on or near a site of its own, 1.5 Å from the nearest part of the defect, and has 1 H at 1.54 Å, 4 O at 1.79 to 2.30 Å and 1 Cl at 2.38 Å. Another Al's initial-state shift in r²SCAN is the other way, +0.22 eV against this one's -0.02.", "r²SCAN": -0.28, "HSE06": -0.22, "PBEsol": -0.3}, {"member": "F_O–H_i(-2)", "note": "The Al is on or near a site of its own, 1.3 Å from the nearest part of the defect, and has 1 H at 1.54 Å, 1 F at 1.83 Å and 3 O at 1.86 to 2.31 Å.", "r²SCAN": -2.16, "HSE06": -2.06, "PBEsol": -2.03}, {"member": "F_O–H_i(0)", "note": "The Al is on or near a site of its own, 1.7 Å from the nearest part of the defect, and has 1 H at 1.73 Å, 5 O at 1.85 to 2.11 Å and 1 F at 2.16 Å. Another Al's initial-state shift in r²SCAN is the other way, -0.18 eV against this one's +0.28.", "r²SCAN": 0.06, "HSE06": 0.09, "PBEsol": 0.03}, {"member": "N_O–H_i(0)", "note": "The Al is on or near a site of its own, 1.9 Å from the nearest part of the defect, and has 5 O at 1.85 to 2.02 Å and 1 N at 1.88 Å.", "r²SCAN": -0.4, "HSE06": -0.4, "PBEsol": -0.38}], "agreement": {"margin": 0.1, "all methods": {"on_each_member's_sign": {"agree": 7, "disagree": 0, "too_close_to_tell": 1}, "on_each_pair's_order": {"agree": 26, "disagree": 0, "too_close_to_tell": 2}}, "HSE06 against r²SCAN": {"on_each_member's_sign": {"agree": 7, "disagree": 0, "too_close_to_tell": 1}, "on_each_pair's_order": {"agree": 27, "disagree": 0, "too_close_to_tell": 1}, "mean_difference": 0.0288, "mean_absolute_difference_as_percent_of_the_mean_size": 3.4, "mean_absolute_difference_in_changes_between_members_as_percent_of_their_mean_size": 2.8}, "PBEsol against r²SCAN": {"on_each_member's_sign": {"agree": 7, "disagree": 0, "too_close_to_tell": 1}, "on_each_pair's_order": {"agree": 26, "disagree": 0, "too_close_to_tell": 2}, "mean_difference": 0.0125, "mean_absolute_difference_as_percent_of_the_mean_size": 5.3, "mean_absolute_difference_in_changes_between_members_as_percent_of_their_mean_size": 5.2}}}, {"quantity": "the O 1s shift of any O that is bonded to H, or else of the defect's own O, or else of the one whose bonds it changes most, or if our count of bonds finds none, of the one within 5.5 Å that has the largest initial-state shift, against its own site in the perfect crystal (or, if it's on none, the mean of the sites), in eV", "methods_and_checks": ["Each is a ΔSCF shift in VASP, with a whole core hole, on r²SCAN's structure in a cell of 190 sites, and is positive for a higher binding energy. A small v is a vacancy. This method missed its lab check: r²SCAN's shifts of hosts' atoms were a mean 56% off those measured for the same bonds at surfaces, at interfaces and in films, mostly too large at charged defects and too small at neutral ones, and its shifts of guests were 89% off. That of Si–H in silicon had the wrong sign, and no metal's line was checked."], "members": [{"member": "C_O–H_i(+1)", "note": "The O is on or near a site of its own, 1.7 Å from the nearest part of the defect, and has 1 C at 1.71 Å and 3 Al at 1.84 to 2.04 Å.", "r²SCAN": 1.33, "HSE06": 1.38, "PBEsol": 1.37}, {"member": "C_O–H_i(+3)", "note": "The O is on or near a site of its own, 1.5 Å from the nearest part of the defect, and has 1 C at 1.47 Å and 3 Al at 1.85 to 2.23 Å.", "r²SCAN": 3.15, "HSE06": 3.19, "PBEsol": 3.09}, {"member": "C_O–H_i(-1)", "note": "The O is on or near a site of its own, 2.6 Å from the nearest part of the defect, and has 4 Al at 1.80 to 2.08 Å. It was chosen for its initial-state shift.", "r²SCAN": -0.87, "HSE06": -0.88, "PBEsol": -0.85}, {"member": "Cl_O–H_i(+2)", "note": "The O is on or near a site of its own, 1.0 Å from the nearest part of the defect, and has 1 H at 0.99 Å and 3 Al at 1.86 to 2.10 Å.", "r²SCAN": 2.27, "HSE06": 2.28, "PBEsol": 2.14}, {"member": "Cl_O–H_i(0)", "note": "The O is on or near a site of its own, 2.7 Å from the nearest part of the defect, and has 3 Al at 1.83 to 1.92 Å. Another O's initial-state shift in r²SCAN is the other way, +0.32 eV against this one's -0.37.", "r²SCAN": -0.53, "HSE06": -0.52, "PBEsol": -0.5}, {"member": "F_O–H_i(-2)", "note": "The O is on or near a site of its own, 2.3 Å from the nearest part of the defect, and has 3 Al at 1.80 to 1.85 Å and 1 F at 2.29 Å.", "r²SCAN": -1.65, "HSE06": -1.65, "PBEsol": -1.6}, {"member": "F_O–H_i(0)", "note": "The O is on or near a site of its own, 2.6 Å from the nearest part of the defect, and has 4 Al at 1.89 to 2.02 Å. It was chosen for its initial-state shift. Another O's initial-state shift in r²SCAN is the other way, -0.30 eV against this one's +0.34.", "r²SCAN": 0.24, "HSE06": 0.24, "PBEsol": 0.21}, {"member": "N_O–H_i(0)", "note": "The O is on or near a site of its own, 2.7 Å from the nearest part of the defect, and has 4 Al at 1.84 to 2.02 Å. It was chosen for its initial-state shift.", "r²SCAN": -0.13, "HSE06": -0.13, "PBEsol": -0.13}], "agreement": {"margin": 0.1, "all methods": {"on_each_member's_sign": {"agree": 8, "disagree": 0}, "on_each_pair's_order": {"agree": 28, "disagree": 0}}, "HSE06 against r²SCAN": {"on_each_member's_sign": {"agree": 8, "disagree": 0}, "on_each_pair's_order": {"agree": 28, "disagree": 0}, "mean_difference": 0.0125, "mean_absolute_difference_as_percent_of_the_mean_size": 1.2, "mean_absolute_difference_in_changes_between_members_as_percent_of_their_mean_size": 1.2}, "PBEsol against r²SCAN": {"on_each_member's_sign": {"agree": 8, "disagree": 0}, "on_each_pair's_order": {"agree": 28, "disagree": 0}, "mean_difference": -0.01, "mean_absolute_difference_as_percent_of_the_mean_size": 3.5, "mean_absolute_difference_in_changes_between_members_as_percent_of_their_mean_size": 3.5}}}]}